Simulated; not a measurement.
{"formula": "Sc2SiO4(CO3)", "space_group": "P-1", "property": "orbital make-up of the electronic states", "method": {"name": "r²SCAN, with Löwdin's projections of the states", "program": "our DFT code", "known_error": "In our tests on 61 crystals, our DFT code and VASP agreed within 0.05 eV on a centre and 1 point on a share nine times in ten, but another choice of orbitals often changes a share by 10 to 60% of itself, and typically moves a centre by 0.1 eV, or by 0.3 for an early metal's d and 0.7 for a metal's p."}, "notes": ["Our DFT code projects the states on free atoms' orbitals, made orthogonal by Löwdin's method, and our own script averages over energy, so counts and shares are approximate.", "A shell's centre is the mean energy of the middle 80% of its filled states, over all its element's atoms, and its marks are the means around their 10% and 90% points. Its count includes its share of the bonds, so a formally empty shell has one too.", "What a shell has below the lowest energy that is counted, as in the 2s bands of N, O and F, is left out, so its count can be short.", "Energies are from the valence-band top, and states are counted down to −12 eV. A shell may have gaps between its marks, so its centre is a mean and needn't be a level. Weight in a distant band can pull a mark far out, and the centre too.", "The shares of the highest filled and the lowest empty state are means over any states that are degenerate with them. Those within 0.3 eV can differ, since a flatter band nearby can outweigh that state.", "The rest of the states lies in shells that aren't named, such as most elements' outer s, or in no orbital, as between the atoms. Most metals' empty p shells aren't projected on, so their neighbours' counts and shares take in part of that weight.", "The d shell of Sc is wide enough to take in part of the neighbours' states, so its weight in the filled states can be too high.", "The remaining notes are on the crystal's structure and ground state.", "The gap in r²SCAN is typically 20 to 30% too narrow, by our tests."], "structure": {"cell": {"a": 6.194, "b": 6.33, "c": 6.38, "alpha": 94.26, "beta": 94.84, "gamma": 116.1}, "sites": [["Sc", "2i", 0.25, 0.3091, 0.0831], ["Sc", "2i", 0.2506, 0.8229, 0.3289], ["Si", "2i", 0.2321, 0.751, 0.8388], ["C", "2i", 0.3012, 0.2645, 0.5798], ["O", "2i", 0.0406, 0.4599, 0.2325], ["O", "2i", 0.1461, 0.2491, 0.7033], ["O", "2i", 0.1722, 0.913, 0.019], ["O", "2i", 0.2314, 0.1663, 0.3838], ["O", "2i", 0.358, 0.9003, 0.652], ["O", "2i", 0.4042, 0.6497, 0.9541], ["O", "2i", 0.4726, 0.6296, 0.3529]], "relaxed_in": "r²SCAN", "starting_structure": "a guess, made by putting other elements into another crystal's structure, and relaxing or resizing it with learned potentials"}, "values": {"filled_shells": {"Sc 3d": {"electrons_per_atom": 1.1, "centre_eV": -3.39, "lower_mark_eV": -6.7, "upper_mark_eV": -1.2}, "Si 3p": {"electrons_per_atom": 0.9, "centre_eV": -4.44, "lower_mark_eV": -5.5, "upper_mark_eV": -2.7}, "C 2p": {"electrons_per_atom": 1.4, "centre_eV": -6.3, "lower_mark_eV": -7.1, "upper_mark_eV": -4.3}, "O 2p": {"electrons_per_atom": 4.9, "centre_eV": -3.04, "lower_mark_eV": -6.7, "upper_mark_eV": -0.8}}, "shares_within_0.3_eV_of_the_valence_band_top_percent": {"O 2p": 95, "Sc 3d": 4, "the rest": 1}, "shares_within_0.3_eV_of_the_conduction_band_bottom_percent": {"Sc 3d": 89, "O 2p": 5, "C 2p": 1, "the rest": 4}, "shares_of_the_highest_filled_state_percent": {"O 2p": 95, "Sc 3d": 4, "the rest": 1}, "shares_of_the_lowest_empty_state_percent": {"Sc 3d": 91, "O 2p": 4, "Si 3p": 1, "the rest": 4}}, "ground_state": {"method": "r²SCAN", "program": "our DFT code", "energy_above_hull_meV_per_atom": 4, "magnetic_order": "none"}, "run_times": {"this_property": ["Our DFT code, r²SCAN single point with density of states (22 atoms, 100 k-points, 900-point k-mesh for the density of states): 58 s on 16 vCPUs (AMD EPYC)."]}}